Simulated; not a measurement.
{"material": "TiCr2", "structure_type": "space group Fd-3m", "space_group": "Fd-3m (227)", "method": "Plane-wave PAW DFT, on a perfect, fully ordered crystal. r²SCAN, PBEsol and RPBE each relaxed it at 0 K within its space group, and searched its primitive cell for a lower electronic or magnetic state. Each keeps its own lattice. The main method is r²SCAN, whose lattice and moments any further method takes, with no such search. Spin–orbit coupling is left out unless it's named. The values are thermal means at 295 K over the interpolated bands' Fermi surface, of both spins. ρλ is the resistivity times the mean free path if every state has the same path, and at equal specularity and reflection a lower one usually means that walls and grain boundaries cost less. Its mean is that of the mean conductivity. The ballistic conductance is per area of the named plane. Sheets are counted in the double-zone scheme where the space group sticks bands together. A separate HSE06 run did search for a lower state, and the doubts give its result. These values have no lab check of their own.", "conventional_cell_by_method": {"r²SCAN": {"a_A": 6.8222}, "PBEsol": {"a_A": 6.7785}, "RPBE": {"a_A": 6.9099}}, "primitive_cell_in_r²SCAN": {"vectors_A": [[0.0, 3.4111, 3.4111], [3.4111, 0.0, 3.4111], [3.4111, 3.4111, 0.0]], "fractional_sites": [["Ti", 0.75, 0.75, 0.75], ["Ti", 0.5, 0.5, 0.5], ["Cr", 0.125, 0.125, 0.125], ["Cr", 0.125, 0.125, 0.625], ["Cr", 0.125, 0.625, 0.125], ["Cr", 0.625, 0.125, 0.125]]}, "doubts": ["Some of these results are doubtful; see the notes after them."], "by_method": {"r²SCAN": {"rho_lambda_1e-16_ohm_m2": 13.2, "ballistic_conductance_1e15_S_m2": {"(001)": 0.556, "(110)": 0.568, "(111)": 0.566, "mean over all planes": 0.568}, "area_of_both_spins_per_A2": 23.1, "mean_speed_1e5_m_s": 4.73, "states_per_eV_and_atom": 0.457}, "PBEsol": {"rho_lambda_1e-16_ohm_m2": 12.1, "ballistic_conductance_1e15_S_m2": {"(001)": 0.614, "(110)": 0.623, "(111)": 0.617, "mean over all planes": 0.622}, "area_of_both_spins_per_A2": 25.4, "mean_speed_1e5_m_s": 4.46, "states_per_eV_and_atom": 0.524}, "RPBE": {"rho_lambda_1e-16_ohm_m2": 13.3, "ballistic_conductance_1e15_S_m2": {"(001)": 0.554, "(110)": 0.564, "(111)": 0.561, "mean over all planes": 0.564}, "area_of_both_spins_per_A2": 23.0, "mean_speed_1e5_m_s": 4.22, "states_per_eV_and_atom": 0.536}, "r²SCAN with spin–orbit coupling": {"rho_lambda_1e-16_ohm_m2": 13.2, "ballistic_conductance_1e15_S_m2": {"(001)": 0.558, "(110)": 0.57, "(111)": 0.568, "mean over all planes": 0.569}, "area_of_both_spins_per_A2": 23.2, "mean_speed_1e5_m_s": 4.73, "states_per_eV_and_atom": 0.458}, "LAK": {"rho_lambda_1e-16_ohm_m2": 14.0, "ballistic_conductance_1e15_S_m2": {"(001)": 0.523, "(110)": 0.537, "(111)": 0.538, "mean over all planes": 0.536}, "area_of_both_spins_per_A2": 21.8, "mean_speed_1e5_m_s": 4.9, "states_per_eV_and_atom": 0.399}, "TASK": {"rho_lambda_1e-16_ohm_m2": 13.7, "ballistic_conductance_1e15_S_m2": {"(001)": 0.535, "(110)": 0.546, "(111)": 0.544, "mean over all planes": 0.546}, "area_of_both_spins_per_A2": 22.2, "mean_speed_1e5_m_s": 5.05, "states_per_eV_and_atom": 0.399}, "HSE06": {"rho_lambda_1e-16_ohm_m2": 13.5, "ballistic_conductance_1e15_S_m2": {"(001)": 0.539, "(110)": 0.555, "(111)": 0.559, "mean over all planes": 0.554}, "area_of_both_spins_per_A2": 22.6, "mean_speed_1e5_m_s": 6.14, "states_per_eV_and_atom": 0.318}}, "mean_rho_lambda": {"range_across_methods_as_percent_of_their_mean": 15.0, "over_copper's_in_the_same_functional": {"r²SCAN": 2.01, "PBEsol": 1.85, "RPBE": 1.92, "r²SCAN with spin–orbit coupling": 2.0, "LAK": 2.12, "TASK": 2.09, "HSE06": 2.06}}, "sheets_in_r²SCAN_at_0_K_with_at_least_1_percent_of_the_area": [{"copies": 1, "form": "open", "percent_of_the_area": 43.0, "mean_speed_1e5_m_s": 3.81}, {"copies": 1, "form": "closed, around holes", "percent_of_the_area": 33.0, "mean_speed_1e5_m_s": 6.93}, {"copies": 1, "form": "open", "percent_of_the_area": 21.0, "mean_speed_1e5_m_s": 3.63}, {"copies": 1, "form": "closed, around holes", "percent_of_the_area": 1.2, "mean_speed_1e5_m_s": 1.01}, {"copies": 1, "form": "closed, around holes", "percent_of_the_area": 1.1, "mean_speed_1e5_m_s": 1.13}], "percent_of_the_projected_states_within_0.1_eV_of_the_Fermi_level_in_r²SCAN": {"Ti p": 1, "Ti d": 22, "Cr s": 6, "Cr p": 5, "Cr d": 66}, "notes_on_the_results": {"doubts": ["In HSE06 the program warned of a possible lower state, with a gap or unpaired spins, though true metals can get that warning too. A search of the primitive cell found one 120 meV an atom lower, with opposed moments of up to 2.39 µB and a lower symmetry than the crystal's. All other HSE06 values here are of the higher state. In HSE06 the lower one's mean ρλ is 30.3e-16 Ω m², or 2.24 times the higher one's. Hybrids tend to overstate metals' magnetism, and no finer mesh was tried, so the real crystal may have no such state."]}, "run_times": ["r²SCAN relaxation of the crystal, with a search for lower electronic states, in the DFT code (6 atoms): 161 s on 32 vCPUs (Intel Xeon).", "PBEsol relaxation of the crystal, with a search for lower electronic states, in the DFT code (6 atoms): 26 s on 32 vCPUs (AMD EPYC).", "RPBE relaxation of the crystal, with a search for lower electronic states, in the DFT code (6 atoms): 39 s on 32 vCPUs (AMD EPYC 9755).", "r²SCAN Fermi surface, in the DFT code (6 atoms): 18 s on 16 vCPUs (Intel Xeon 6975P-C).", "PBEsol Fermi surface, in the DFT code (6 atoms): 7 s on 16 vCPUs (AMD EPYC).", "RPBE Fermi surface, in the DFT code (6 atoms): 9 s on 16 vCPUs (Intel Xeon 6975P-C).", "r²SCAN with spin–orbit coupling Fermi surface, in the DFT code (6 atoms): 19 s on 16 vCPUs (AMD EPYC).", "LAK Fermi surface, in the DFT code (6 atoms): 9 s on 16 vCPUs (AMD EPYC).", "TASK Fermi surface, in the DFT code (6 atoms): 11 s on 16 vCPUs (Intel Xeon 6975P-C).", "HSE06 Fermi surface, in the DFT code (6 atoms): 56 s on 16 vCPUs (AMD EPYC 9755).", "HSE06 Fermi surface after a search for lower electronic states, in the DFT code (6 atoms): 1,478 s on 16 vCPUs (Intel Xeon 6975P-C)."]}